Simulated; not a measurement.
{"formula": "CuCrTe4", "space_group": "P2/m", "property": "magnetic ground state among collinear orders", "method": {"name": "r²SCAN+rVV10", "program": "dft", "known_error": "On metals of V to Ni other than oxides and halides in our tests, it told rightly whether a magnet has a net moment or is an antiferromagnet in 82 of 96, made strong magnets' net moments 14% too large on average, and gave moments to 13 of 22 that have no magnetic order. Its competing phases and elements may have used any of our builds. Put on one zero, their energies agreed within 0.13 meV per atom in nine of ten, but about one magnetic run in fifty ended in another state."}, "notes": ["The moments are spins alone, and a site's is that within a sphere whose radius is about 0.4 of its atom's shortest bond.", "A label such as Te1 counts that element's sites, in the structure's order.", "The values with spin–orbit coupling rest on a further run, with no atom moved and the spins started along c. All the others leave it out.", "Plain r²SCAN's moments in the antiferromagnetic metals that we tested were about right where the measured ones are large, but 1 to 2 μB too high where those are about 2 μB or less. Plain r²SCAN also gives moments, small or large, to many metals that have no magnetic order."], "caution": "Some of these results are doubtful; see the notes after them.", "values": {"magnetic_order": "antiferromagnetic", "kind_of_order_is_decided_in_this_method": true, "net_moment_μB_per_formula_unit": 0.0, "site_moments_μB": {"Cr": [3.07, -3.07], "Te1": [0.11, -0.11], "Te2": [0.07, -0.07]}, "with_spin_orbit": {"sizes_of_spin_moments_μB": {"Cr": 3.08}}, "without_it_on_the_same_k_points": {"sizes_of_spin_moments_μB": {"Cr": 3.07}}, "list_of_orders": [{"order": "the ground state's order (spins opposed in none of the Cr–Cr pairs at 3.96 Å, all at 5.57 Å and all at 7.11 Å)", "energy_meV_per_magnetic_atom": -37}, {"order": "spins opposed in none of the Cr–Cr pairs at 3.96 Å, all at 5.57 Å and none at 7.11 Å", "energy_meV_per_magnetic_atom": -35}, {"order": "spins opposed in none of the Cr–Cr pairs at 3.96 Å, all at 5.57 Å and half at 7.11 Å", "energy_meV_per_magnetic_atom": -35}, {"order": "spins opposed in all of the Cr–Cr pairs at 3.96 Å, none at 5.57 Å and none at 7.11 Å", "energy_meV_per_magnetic_atom": -24}, {"order": "parallel spins", "energy_meV_per_magnetic_atom": 0}]}, "structure": {"cell": {"a": 5.566, "b": 3.954, "c": 7.132, "beta": 91.08}, "sites": [["Cu", "1a", 0, 0, 0], ["Cr", "1f", 0, 0.5, 0.5], ["Te", "2m", 0.297, 0, 0.374], ["Te", "2n", 0.2122, 0.5, 0.8454]], "relaxed_in": "r²SCAN+rVV10", "starting_structure": "a guess, made by putting other elements into another crystal's structure, and relaxing or resizing it with learned potentials"}, "ground_state": {"method": "r²SCAN+rVV10", "program": "dft", "energy_above_hull_meV_per_atom": 25}, "notes_on_the_results": {"notes": ["By their coarse meshes of k-points, the list's energies can be several meV off.", "Spins are parallel out to 3.95 Å, and opposed in all of the Cr–Cr pairs at 5.57 Å and in all at 6.83 Å. The spins form alternating (1 0 −1) layers, 4.4 Å apart.", "This is the lowest state found from nine collinear starts. The list's distances and energies, per Cr, are from rougher runs with fewer k-points, on the structure relaxed from parallel spins. With the two compared states relaxed and with the full k-points, this state lies 35 meV per Cr below parallel spins. The list leaves out further states, from −6.9 up."]}}